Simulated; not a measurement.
{"formula": "Fr2PdH6", "space_group": "Fm-3m", "property": "relaxed structure and formation energy", "method": {"name": "r²SCAN", "program": "dft", "known_error": "On compounds other than oxides and halides in our tests, it missed measured formation enthalpies by 0.06 eV per atom and volumes by 1.6% on average."}, "notes": ["A learned potential took the relaxation's first steps, and DFT finished it. No distortion of lower symmetry was looked for, except any that an order of spins or orbitals brings, so the crystal may be unstable against one.", "The values with spin–orbit coupling rest on a further run, with no atom moved. All the others leave it out.", "The hull is built from a list of measured and predicted phases of these elements, in the same method. Most of those were relaxed by a learned potential and then loosely by DFT, which in a few left the potential's cell as it was.", "The formation energy leaves out zero-point energy, which matters with so much hydrogen.", "Our list of phases has no other structure of this formula, so none was compared.", "Nearly all the compounds of Fr from which the hull is built are copies of like elements' compounds, so a missing competing phase is likelier than usual.", "Francium has no stable isotope, so this crystal is radioactive.", "The gap in r²SCAN is typically 20 to 30% too narrow, by our tests."], "values": {"formation_energy_eV_per_atom": -0.252, "energy_above_hull_meV_per_atom": 0, "band_gap_eV": 3.76, "gap_is_direct": true, "least_direct_gap_eV": 3.76, "density_g_per_cm3": 4.8, "volume_Å3_per_atom": 21.48, "magnetic_order": "none", "formation_energy_with_spin_orbit_eV_per_atom": -0.254, "band_gap_with_spin_orbit_eV": 3.67, "least_direct_gap_with_spin_orbit_eV": 3.67, "dimensions_of_bonding": 3, "is_polar": false, "nearest_neighbours_Å": {"Pd–H": 1.63, "Fr–H": 3.31}, "neighbours": {"Fr": "12 H at 3.31 Å", "Pd": "6 H at 1.63 Å [PdH₆ octahedron]", "H": "1 Pd at 1.63 Å and 4 Fr at 3.31 Å"}, "shortest_distances_of_other_pairs_Å": {"Fr–Pd": 3.97}, "lowest_mixture_of_other_formulas": [{"formula": "Fr2PdH4", "space_group": "P4_2/mnm", "share_of_atoms": 0.778, "formation_energy_eV_per_atom": -0.31, "structure_is_by_analogy": true}, {"formula": "H2", "share_of_atoms": 0.222}], "energy_above_that_mixture_meV_per_atom": -11}, "structure": {"cell": {"a": 9.179}, "sites": [["Fr", "8c", 0.25, 0.25, 0.25], ["Pd", "4a", 0, 0, 0], ["H", "24e", 0.1776, 0, 0]], "relaxed_in": "r²SCAN", "before_relaxation": {"source": "a guess, made by putting other elements into another crystal's structure, with its cell estimated from like compounds, by learned potentials and a fit to DFT's volumes", "space_group": "Fm-3m", "cell": {"a": 9.169}, "sites": [["Fr", "8c", 0.25, 0.25, 0.25], ["Pd", "4a", 0, 0, 0], ["H", "24e", 0.1818, 0, 0]]}}, "notes_on_the_results": {"notes": ["The formation energy is relative to bcc Fr (a calculated form, as the solid has never been made), fcc Pd (ferromagnetic in r²SCAN, unlike the real metal; the moments lower that metal by about 10 meV per Pd atom) and H₂ molecules.", "The relaxed crystal is itself among the listed phases, one built by analogy with a form of Cs₂PtH₆.", "No moments survive from a start with parallel spins.", "The band gap is direct, at X."]}, "run_times": {"relaxation_and_ground_state": ["The learned potential PET-MAD, first guess at the structure, which DFT may not use (9 atoms): 14 s on 4 vCPUs (Intel Xeon).", "r²SCAN single point, 3 runs (9 atoms): from 4 s (3×3×3 k-mesh) to 24 s (4×4×4 k-mesh, spin-polarised) on 4 vCPUs (Intel Xeon), summing to 38 s.", "r²SCAN relaxation (9 atoms, 4×4×4 k-mesh, 5 steps): 24 s on 4 vCPUs (Intel Xeon).", "r²SCAN single point with band energies, 3 runs (9 atoms, 4×4×4 k-mesh): from 8 s (bands at 32 k-points) to 10 s (bands at 15 k-points) on 4 vCPUs (Intel Xeon), summing to 26 s.", "r²SCAN+SOC single point with band energies (9 atoms, 3×3×3 k-mesh, bands at 8 k-points): 21 s on 4 vCPUs (Intel Xeon).", "Together these used 8.2 vCPU-minutes."]}}